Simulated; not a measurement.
{"film": "amorphous In–Ga–Zn oxide (In:Ga:Zn = 1:1:4)", "defect": "one added Cl", "series": "Added Cl atoms in amorphous In–Ga–Zn oxide (In:Ga:Zn = 1:1:4), from site to site", "method": "Plane-wave PAW DFT in our DFT code, at the one k-point (¼, ¼, ¼) and at the film's own fixed lattice. r²SCAN found the structures, with the middle of a smooth cutoff at 330 eV in the searches and then at 540 eV. HSE06, DD-PBE0 and HISS are single points at those structures, at 510 eV. DD-PBE0 has 1/ε∞ = 0.272 of exact exchange, by the film's calculated ε∞, and HISS is a double range-separated hybrid. An even number of electrons was relaxed without spin, and then tested for a lower magnetic state in r²SCAN, but not in the hybrids. \"HSE06, relaxed\" is no single point, but has each structure converged again in HSE06. At each charge DFT relaxed starting structures about the site. Where a first round of those gave a form of the wanted sort, with an even number of electrons, a learned potential proposed more. The lowest form of that sort was taken, which needn't be the lowest in the cell. Where hops were searched, it then settled, step by step, into any lower minimum that it reaches with its charge kept, either over less than 0.2 eV or, if that minimum is no hop away, by a way no higher than its lowest hop. The film wasn't annealed about it. Only the ion Cl⁻ was searched, between the film's atoms or in the place of an O that it pushes out. The first starts lay within about 3.5 Å of the chosen O, and were followed wherever they relaxed to. A hop moves the defect by over 1.5 Å, or changes which anions are bonded to each other. It keeps its charge all the way, and in r²SCAN has a barrier back of at least 0.15 eV. Ways on which the charge leaves for a band weren't aimed at, and don't count. A move of under 2.5 Å counts only if the ion both loses a metal and gains one. Changing places with an O was hardly searched. A hop may only cross the void that it's in, and leaving that can take several times as much, so the lowest doesn't show how mobile it is. A hop's barrier is r²SCAN's highest saddle over the start, with no zero-point energy or correction for images. Where it has several, those within 0.1 eV of that one were tested too, and some lower ones, as where its prefactor is large. Its rate adds the waiting time over any of them that lengthens the wait by a quarter or more in some method. An untested one may still be the slowest. A rate is along that one way, and counts no time in any minimum but the start. A hop's end may fall further. A single hop may be undone, so these aren't the activation energies of diffusion. Climbing-image nudged elastic bands (NEBs) ran towards the likeliest neighbouring minima. A saddle was sought at each hump, and any that converged was relaxed down both sides, until saddles, or NEBs with no hump, joined the two ends, or a few rounds had run. The lowest hops found are given, with each sort of end in turn. Rates are from harmonic transition-state theory with quantum modes and no thermal expansion, times Skodje and Truhlar's tunnelling factor for a parabolic barrier. A prefactor is one saddle's rate divided by exp(−barrier/kT), so it includes the zero-point energy, which the barrier leaves out. Every method's rate has r²SCAN's prefactor, in which any other mode within 15 cm⁻¹ of zero counts as 15. The modes are the whole cell's, at the lower cutoff. Structures and charges are r²SCAN's. A way that was still unjoined after a few rounds of NEBs was dropped, unless those put it under every joined hop, in which case more were run. In, Ga and Zn count as bonded to O, F or N within 2.65, 2.35 and 2.5 Å, and to Cl within 0.35 more. Two anions are bonded within 2.1 Å, or 2.3 with Cl. A metal's count of O leaves out an added O₂. Its bond to O is broken or made if it passes that length by 0.15 Å on both sides.", "film's_making": "The film is modelled by 6 cubic, periodic and stoichiometric cells of 156 atoms, with no surface and no hydrogen of their own. A learned potential cooled each from a melt, at 10 K/ps from 1,900 to 700 K, at no pressure. 2 more of this film's cells were dropped for beginning to crystallise. r²SCAN relaxed the cells to zero pressure, though a cube keeps a shear stress of about 1 GPa, and aged them: it put a vacancy (neutral, and +2) or a proton at each O, or a hydride beside each metal atom, relaxed, undid that and relaxed again, and kept any form that was over 0.04 eV lower with no O–O or metal–metal bond. A wider search can still find lower ones. A sputtered or ALD film isn't made so, and its structure may differ.", "known_errors": "At 14 sites of seven such defects in two compositions, r²SCAN's search was repeated with about twice the starts and paths. Two, of F and Cl in an O's place, found lower starts and hadn't ended. Of the others' 14 lowest barriers, eight stayed within 0.05 eV, and six fell, by 3 to 23%, so a lower hop is often missed. Converged again in cells four times as large, in r²SCAN at the lower cutoff, 13 barriers moved by 0.06 eV (root mean square; 4% of their mean), and one of them by about 20%. Another, which moves 26 atoms, didn't converge there. At the same structures, 94 r²SCAN barriers, none of them O₂'s, differed in VASP by 0.05 eV (root mean square; 4% of their mean), and the oxide ion's by 9%. Against the RPA at the same structures, 131 barriers of F, Cl, N₂ and the oxide ion differed by 8% in r²SCAN, 4% in HSE06, 5% in DD-PBE0 and 14% in HISS (root mean squares, over their mean of 1.3 eV). These defects' prefactors weren't tested, and nor was the harmonic approximation.", "lab_check": "We know of no measured barrier or rate that is surely this defect's, so these values are unchecked.", "cell": {"atoms": "In12 Ga12 Zn48 O84", "side_Å": 12.55, "film's_density_g/cm³": 5.7}, "site": "cell 5, site 107, an O that was chosen at random, apart from its cell's others", "charges": [{"charge": "−1", "start": {"it_is": "a chloride ion", "its_anions": [{"atom": "Cl", "its_metals_(and_how_many_O_each_has)": "Zn at 2.40 Å (3 O), Zn at 2.78 Å (4 O), Zn at 2.82 Å (4 O), In at 2.98 Å (6 O)", "Bader_charge_e": -0.7}]}, "search": "21 relaxations at neighbouring places, 32 NEBs and 19 saddles, some of which may be the same", "hops": [{"hop": "Cl moves to another place", "its_move_Å": 3.89, "its_metals": {"kept": "none", "lost": "InZn3", "gained": "Zn3"}, "saddles_on_the_way": 3, "film's_change": {"furthest_move": "Cl by 3.89 Å", "move_over_0.5_Å": "1 Cl, 5 O, 4 Zn and 1 In", "bonds_broken": "4 Zn–O", "bonds_made": "3 Zn–O"}, "saddle": {"its_unstable_mode_moves_most": "Cl", "its_anions": [{"atom": "Cl", "its_metals_(and_how_many_O_each_has)": "Zn at 2.23 Å (3 O), Zn at 2.43 Å (3 O)", "Bader_charge_e": -0.66}], "atoms_within_3.5_Å_of_the_moving_Cl_xyz": "Cl 0.00 0.00 0.00; Zn 0.06 -1.34 1.78; Zn 2.06 1.28 0.11; O 1.21 2.16 -1.29; O 1.57 -2.40 0.96; O -2.46 -0.21 1.82; Zn -0.09 1.53 -2.68; O -1.40 -2.67 0.90; O -2.19 2.39 -0.11; O -2.93 -0.80 -1.42; In -0.29 3.36 -0.50; Zn 0.04 -3.41 -0.12; Ga -2.66 1.59 1.51", "imaginary_wavenumber_cm⁻¹": 30}, "end": {"it_is": "a chloride ion", "its_anions": [{"atom": "Cl", "its_metals_(and_how_many_O_each_has)": "Zn at 2.31 Å (3 O), Zn at 2.40 Å (3 O), Zn at 2.76 Å (4 O)", "Bader_charge_e": -0.66}]}, "end_over_the_start_eV": {"r²SCAN": 0.98, "HSE06": 0.95, "DD-PBE0": 0.95, "HISS": 0.96, "HSE06, relaxed": 0.95}, "barrier_eV": {"r²SCAN": 1.61, "HSE06": 1.61, "DD-PBE0": 1.61, "HISS": 1.68, "HSE06, relaxed": 1.6}, "barrier's_range_across_methods": {"eV": 0.07, "percent_of_their_mean": 5}, "zero-point_change_eV": 0.03, "rates": {"100 °C": {"prefactor_THz": 0.22, "log10_of_the_rate_per_second": {"r²SCAN": -10.4, "HSE06": -10.3, "DD-PBE0": -10.4, "HISS": -11.3, "HSE06, relaxed": -10.3}, "range_in_decades": 1.0}, "250 °C": {"prefactor_THz": 0.24, "log10_of_the_rate_per_second": {"r²SCAN": -4.1, "HSE06": -4.1, "DD-PBE0": -4.2, "HISS": -4.8, "HSE06, relaxed": -4.1}, "range_in_decades": 0.7}, "400 °C": {"prefactor_THz": 0.25, "log10_of_the_rate_per_second": {"r²SCAN": -0.7, "HSE06": -0.6, "DD-PBE0": -0.7, "HISS": -1.2, "HSE06, relaxed": -0.6}, "range_in_decades": 0.6}}}, {"hop": "Cl moves to another place", "its_move_Å": 4.93, "its_metals": {"kept": "Zn", "lost": "InZn2", "gained": "Zn2"}, "saddles_on_the_way": 1, "film's_change": {"furthest_move": "Cl by 4.93 Å", "move_over_0.5_Å": "1 Cl, 3 O and 2 Zn", "bonds_broken": "2 Zn–O", "bonds_made": "2 Zn–O"}, "saddle": {"its_unstable_mode_moves_most": "Cl", "its_anions": [{"atom": "Cl", "its_metals_(and_how_many_O_each_has)": "Zn at 2.32 Å (4 O), In at 2.36 Å (5 O), In at 2.66 Å (5 O)", "Bader_charge_e": -0.63}], "atoms_within_3.5_Å_of_the_moving_Cl_xyz": "Cl 0.00 0.00 0.00; Zn 1.69 -0.96 1.27; In -0.42 0.44 -2.28; O 0.23 -0.07 2.57; In -1.66 0.83 1.91; O -1.91 2.19 0.43; O -0.01 -1.68 -2.49; O 2.48 -1.67 -0.39; O -2.70 0.23 -1.90; O 1.84 0.26 -2.83; Zn 1.36 -2.67 -1.58; O -0.26 2.60 -2.18; O -3.10 -0.88 1.16", "imaginary_wavenumber_cm⁻¹": 96}, "end": {"it_is": "a chloride ion", "its_anions": [{"atom": "Cl", "its_metals_(and_how_many_O_each_has)": "Zn at 2.51 Å (4 O), Zn at 2.76 Å (4 O), Zn at 2.79 Å (4 O)", "Bader_charge_e": -0.71}]}, "end_over_the_start_eV": {"r²SCAN": 0.28, "HSE06": 0.21, "DD-PBE0": 0.19, "HISS": 0.14, "HSE06, relaxed": 0.22}, "barrier_eV": {"r²SCAN": 1.77, "HSE06": 1.67, "DD-PBE0": 1.64, "HISS": 1.55, "HSE06, relaxed": 1.68}, "barrier's_range_across_methods": {"eV": 0.22, "percent_of_their_mean": 13}, "zero-point_change_eV": 0.08, "rates": {"100 °C": {"prefactor_THz": 0.0043, "log10_of_the_rate_per_second": {"r²SCAN": -14.2, "HSE06": -13.0, "DD-PBE0": -12.5, "HISS": -11.3, "HSE06, relaxed": -13.1}, "range_in_decades": 2.9}, "250 °C": {"prefactor_THz": 0.0056, "log10_of_the_rate_per_second": {"r²SCAN": -7.3, "HSE06": -6.4, "DD-PBE0": -6.1, "HISS": -5.2, "HSE06, relaxed": -6.4}, "range_in_decades": 2.1}, "400 °C": {"prefactor_THz": 0.0062, "log10_of_the_rate_per_second": {"r²SCAN": -3.4, "HSE06": -2.7, "DD-PBE0": -2.5, "HISS": -1.8, "HSE06, relaxed": -2.8}, "range_in_decades": 1.6}}}], "barriers_of_the_other_hops_that_were_found,_in_r²SCAN_at_the_lower_cutoff_eV": [2.43, 2.55, 2.7, 3.09]}], "note_on_the_runs": "A run of rough relaxations has up to four, with the time of all and the steps of the longest.", "run_times": ["rough r²SCAN relaxations of a search, in our DFT code, 6 runs (157 atoms): 173 to 1,417 s each on 4 vCPUs (AMD EPYC, Intel Xeon).", "rough r²SCAN bands, with their saddles and descents, in our DFT code, 32 runs (157 atoms): 370 to 6,274 s each on 4 vCPUs (AMD EPYC, Intel Xeon).", "r²SCAN saddle search and single point, in our DFT code, 2 runs (157 atoms): 184 to 680 s each on 8 vCPUs (AMD EPYC, Intel Xeon).", "single points in HSE06, DD-PBE0, HISS, with the search for lower states, in our DFT code, 3 runs (157 atoms): 585 to 906 s each on 16 vCPUs (AMD EPYC, Intel Xeon).", "HSE06 saddle search and single point, in our DFT code, 2 runs (157 atoms): 600 to 2,118 s each on 16 vCPUs (AMD EPYC, Intel Xeon).", "r²SCAN relaxation and single point, in our DFT code, 2 runs (157 atoms): 220 to 443 s each on 8 vCPUs (Intel Xeon).", "HSE06 relaxation and single point, in our DFT code (157 atoms): 510 s on 16 vCPUs (AMD EPYC).", "the whole cell's rough r²SCAN force constants, by finite differences, in our DFT code, 3 runs (157 atoms): 162 to 207 s each on one H100.", "single points in HSE06, DD-PBE0, HISS, with the search for lower states, in our DFT code (157 atoms): 52 s on one H100.", "HSE06 relaxation and single point, in our DFT code (157 atoms): 22 s on one H100."]}